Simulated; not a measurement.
{"series": "Thermal ALD from Ir(C2H4)2Cp and O3 and then H2", "what_changes": "the film or its face", "about": "These values are gathered from the members' own records, and the series may have further members that aren't given here. A pair of members is compared in the methods that have both. The methods disagree on it if two put it in opposite orders, each by more than any stated margin, and it's otherwise too close to tell if one is within that margin. Signs are counted likewise. A percentage is null where the mean size is within the margin. Agreement between methods doesn't show that they're right.", "quantities": [{"quantity": "the lowest temperature at which the film grows, limited or not, in K", "methods_and_checks": ["Our own mean-field simulations of thermal ALD on one face of the film, every 25 °C from 50 to 650 °C, with rate constants from plane-wave DFT: rev-vdW-DF2's structures and vibrations, and each functional's single points. Doses are 10 Pa of the precursor for 2 s and 100 Pa of each co-reactant for 10 s. optB88-vdW is close kin to rev-vdW-DF2, and RPBE has no dispersion, which can give a molecule a false barrier to landing. The model has only the film's own surface and buries free carbon only where a quantity says so, so it can miss the decomposition that ends a real window. It assumes that by-products never return, so that an uphill cycle can run, that a dose of Si or B limits itself, and that just one layer of a compound film can react in a cycle, and mixes freely. It also assumes that H and a co-reactant's own species don't crowd the precursor's, though in DFT's layers they do. Many windows rest on that, so a note gives rev-vdW-DF2's value with shared crowding where it differs. Each cycle has its own list of steps, whose choice can change a carbon-bearing precursor's growth hundreds of times, and decide whether there is any. A full layer can jam, since a step's products need their whole size in it, which can give a false lack of growth. Growth can be very sensitive to those sizes: making one residue 7% smaller cut one cycle's a hundredfold, and giving fragments that differ only in H their own sizes, in place of one, moved some onsets by over 200 K, in several functionals alike. Growth counts as the film's where it's near its composition, the precursor doesn't go on depositing with its residues, and no one foreign solid stays favoured, with over one atom a nm² of its foreign elements on the face, through all the doses (in unlimited growth, the precursor's) of the last cycle, or of most of the last ones where they swing. One usually is after some dose, so a real film may be impure. Growth doesn't count as self-limited where a longer dose of the precursor, or of a co-reactant with Al or Zn, was found to raise the deposit steeply, to several layers. All four functionals put every checked deposition from a halide, a carbonyl or RuO4 too far uphill, by about half of its enthalpy's mean size, so a lack of growth, or etching, may be false even where they agree. This model missed our pass mark against published processes (70% of each outcome right, and temperatures within 50 K, better than guessing their median and 75% in order). So did an earlier version, whose cases guided its changes. It ran at its own doses, on flat faces, and is fitted to no case, but wasn't built blind to any. Growth counted, self-limited or not, at any temperature that the paper tried, unless one foreign solid stayed favoured. The figures are rev-vdW-DF2's. Its new cases are too few for a pass. Of 6 processes that grew the metal, it grew it in 3, but all of those are just old cases with one more dose. In 6 that grew an oxide or a nitride, it grew no metal, but nothing else either. For 7 precursors, its temperatures of decomposition were a mean 219 K from the published ones (42% of the absolute temperature; +162 K with its sign), or 120 K (23%; +40 K) if their carbon can become graphite, against 85 K for guessing their median. Many of the published ones are only upper bounds, and one is disputed. On the old cases, which are no test of the changes, it grew the metal in 19 of the 24 that did (RPBE in 4, and rev-vdW-DF2 in 2 if every adsorbate crowds every other), and wrongly in 3 of the 11 that didn't. It was off by 78 K (16%; +58 K) in 18 lowest reported temperatures of growth, against 47 K for guessing, and by 267 K (50%; +255 K) in 8 of decomposition, or 126 K (24%; +37 K) with graphite, against 86 K. Temperatures outside 50 to 650 °C count as those ends, and without graphite 9 of the 15 precursors didn't decompose below 650 °C. Most of the processes that grew the metal burn the ligands of Ru, Rh or Ir, and none confirms the model's growth from a chloride, or of a silicide or an aluminide. The model also missed our pass mark on published processes for Co, Cu, Ni, Pt, W and four nitrides, with no silicide or aluminide among them. They were listed beforehand, but the model was then changed after runs on closely related cycles, and a few weren't calculated. In rev-vdW-DF2 it grew the metal in 13 of 15 that did (7 if every adsorbate crowds every other, and 4 in RPBE), though two of those were only a Cu precursor's own decomposition. The count stayed at 13 until more of nitrogen's steps were added, which made it 14, but that came after these results had been seen, so the gain is no test. It grew the metal in just 2 of 12 more that had been set aside as poorer tests. It grew a conducting nitride in 2 of 10 that did, and only from 450 °C. Of 28 that gave an oxide, another nitride or nothing, it wrongly grew the conductor in 11 (4 with that crowding), and nothing in 14. With O₂ or O₃ as the only co-reactant, all 12 processes of Co, Cu, Ni and W really gave oxides, but it gave the metal in 7. It was off by a mean 122 K (23% of the absolute temperature; +89 K with its sign) in 11 lowest reported temperatures of growth, most of all on the nitrides, against 79 K for guessing their median. In 11 temperatures of decomposition, many only bounds and none on Cu or Ni, it was off by 264 K (51%; +264 K), or 135 K (26%; +84 K) with graphite, against 66 K. Those figures count as 650 °C the 2 that didn't grow below that, and the 7 that didn't decompose (1 with graphite)."], "members": [{"member": "Ir(100)", "note": "None up to 923 K in RPBE. Perhaps lower in optB88-vdW. With shared crowding, 323 K. At 225 °C rev-vdW-DF2 favours solid C after Ir(C2H4)2Cp, by 0.74 eV an atom; and IrO2 after O3, by 0.49 eV an atom. The model keeps such atoms on top, for another dose to remove, so a real film may be less pure, or that solid. The precursor's carbon has no sink in the model's main runs, so any that stays shuts the face, and limits the growth by assumption. A lack of deposition by the precursor alone, or a window's upper end, is therefore no sign that it's stable. In the other limit, if its carbon can also become graphite with no barrier, which may be too easy, the precursor alone first goes on depositing at 250 °C in rev-vdW-DF2. Only bare C atoms and chains become graphite, so any other fragments can jam the face, and delay that by over 100 K. IrO2 or IrO3 leaves as fast as its vapour pressure in the model allows at 325 to 650 °C in rev-vdW-DF2; 500 to 650 °C in r²SCAN+rVV10; 350 to 650 °C in optB88-vdW. That rate is an upper bound, and the pressure can be several powers of ten off, so any etching, onset or end of growth there is unsure. Up to 400 °C the film is etched as IrO3 in only some functionals (400 °C in rev-vdW-DF2; 400 °C in optB88-vdW; 50 to 400 °C in RPBE), so that may be their error. At 50 °C that gas's vapour pressure is about 1e-21 Pa in rev-vdW-DF2, 1e-30 Pa in r²SCAN+rVV10, 1e-22 Pa in optB88-vdW and 1e2 Pa in RPBE.", "rev-vdW-DF2": 348.0, "r²SCAN+rVV10": 348.0, "optB88-vdW": 323.0}, {"member": "Ir(111)", "note": "None up to 923 K in RPBE. With shared crowding, 498 K. At 300 °C rev-vdW-DF2 favours solid C after Ir(C2H4)2Cp, by 0.79 eV an atom; and IrO2 after O3, by 0.99 eV an atom. The model keeps such atoms on top, for another dose to remove, so a real film may be less pure, or that solid. The precursor's carbon has no sink in the model's main runs, so any that stays shuts the face, and limits the growth by assumption. A lack of deposition by the precursor alone, or a window's upper end, is therefore no sign that it's stable. In the other limit, if its carbon can also become graphite with no barrier, which may be too easy, the precursor alone first goes on depositing at 400 °C in rev-vdW-DF2. Only bare C atoms and chains become graphite, so any other fragments can jam the face, and delay that by over 100 K. IrO2 or IrO3 leaves as fast as its vapour pressure in the model allows at 325 to 350 and 425 to 650 °C in rev-vdW-DF2; 500 to 650 °C in r²SCAN+rVV10; 325 to 650 °C in optB88-vdW. That rate is an upper bound, and the pressure can be several powers of ten off, so any etching, onset or end of growth there is unsure. Up to 400 °C the film is etched as IrO3 in only some functionals (50 to 400 °C in RPBE), so that may be their error. At 50 °C that gas's vapour pressure is about 1e-21 Pa in rev-vdW-DF2, 1e-30 Pa in r²SCAN+rVV10, 1e-22 Pa in optB88-vdW and 1e2 Pa in RPBE.", "rev-vdW-DF2": 473.0, "r²SCAN+rVV10": 423.0, "optB88-vdW": 448.0}, {"member": "Ir(211)", "note": "None up to 923 K in RPBE. With shared crowding, 498 K. At 275 °C rev-vdW-DF2 favours solid C after Ir(C2H4)2Cp, by 1.11 eV an atom; and IrO2 after O3, by 1.11 eV an atom. The model keeps such atoms on top, for another dose to remove, so a real film may be less pure, or that solid. In the model all sites are alike, and each fragment and top has the best place that was found, so on this face every site can act as the step's edge, and the terraces have no paths of their own. As the precursor lands, a ligand already lets go of much of its hold on the metal, so its binding includes that, and its first barriers aren't those of the whole molecule. Whether a search finds such a form is partly chance, and can make similar precursors' binding differ by over 2 eV. The precursor's carbon has no sink in the model's main runs, so any that stays shuts the face, and limits the growth by assumption. A lack of deposition by the precursor alone, or a window's upper end, is therefore no sign that it's stable. In the other limit, if its carbon can also become graphite with no barrier, which may be too easy, the precursor alone first goes on depositing at 400 °C in rev-vdW-DF2. Only bare C atoms and chains become graphite, so any other fragments can jam the face, and delay that by over 100 K. IrO2 or IrO3 leaves as fast as its vapour pressure in the model allows at 325 and 400 to 650 °C in rev-vdW-DF2; 500 to 650 °C in r²SCAN+rVV10; 325 to 650 °C in optB88-vdW; 75 °C in RPBE. That rate is an upper bound, and the pressure can be several powers of ten off, so any etching, onset or end of growth there is unsure. Up to 400 °C the film is etched as IrO3 in only some functionals (400 °C in rev-vdW-DF2; 50 to 400 °C in RPBE), so that may be their error. At 50 °C that gas's vapour pressure is about 1e-21 Pa in rev-vdW-DF2, 1e-30 Pa in r²SCAN+rVV10, 1e-22 Pa in optB88-vdW and 1e2 Pa in RPBE.", "rev-vdW-DF2": 348.0, "r²SCAN+rVV10": 523.0, "optB88-vdW": 348.0}], "agreement": {"margin": 25.0, "all methods": {"on_each_member's_sign": {"agree": 3, "disagree": 0}, "on_each_pair's_order": {"agree": 1, "disagree": 1, "too_close_to_tell": 1}}, "r²SCAN+rVV10 against rev-vdW-DF2": {"on_each_member's_sign": {"agree": 3, "disagree": 0}, "on_each_pair's_order": {"agree": 1, "disagree": 1, "too_close_to_tell": 1}, "mean_difference": 41.7, "mean_absolute_difference_as_percent_of_the_mean_size": 19.2, "mean_absolute_difference_in_changes_between_members_as_percent_of_their_mean_size": 180.0}, "optB88-vdW against rev-vdW-DF2": {"on_each_member's_sign": {"agree": 3, "disagree": 0}, "on_each_pair's_order": {"agree": 2, "disagree": 0, "too_close_to_tell": 1}, "mean_difference": -16.7, "mean_absolute_difference_as_percent_of_the_mean_size": 4.3, "mean_absolute_difference_in_changes_between_members_as_percent_of_their_mean_size": 20.0}}}, {"quantity": "the lowest temperature at which one dose of the precursor by itself leaves a C atom a nm² in broken ligands, in K", "methods_and_checks": ["Our own mean-field simulations of thermal ALD on one face of the film, every 25 °C from 50 to 650 °C, with rate constants from plane-wave DFT: rev-vdW-DF2's structures and vibrations, and each functional's single points. Doses are 10 Pa of the precursor for 2 s and 100 Pa of each co-reactant for 10 s. optB88-vdW is close kin to rev-vdW-DF2, and RPBE has no dispersion, which can give a molecule a false barrier to landing. The model has only the film's own surface and buries free carbon only where a quantity says so, so it can miss the decomposition that ends a real window. It assumes that by-products never return, so that an uphill cycle can run, that a dose of Si or B limits itself, and that just one layer of a compound film can react in a cycle, and mixes freely. It also assumes that H and a co-reactant's own species don't crowd the precursor's, though in DFT's layers they do. Many windows rest on that, so a note gives rev-vdW-DF2's value with shared crowding where it differs. Each cycle has its own list of steps, whose choice can change a carbon-bearing precursor's growth hundreds of times, and decide whether there is any. A full layer can jam, since a step's products need their whole size in it, which can give a false lack of growth. Growth can be very sensitive to those sizes: making one residue 7% smaller cut one cycle's a hundredfold, and giving fragments that differ only in H their own sizes, in place of one, moved some onsets by over 200 K, in several functionals alike. Growth counts as the film's where it's near its composition, the precursor doesn't go on depositing with its residues, and no one foreign solid stays favoured, with over one atom a nm² of its foreign elements on the face, through all the doses (in unlimited growth, the precursor's) of the last cycle, or of most of the last ones where they swing. One usually is after some dose, so a real film may be impure. Growth doesn't count as self-limited where a longer dose of the precursor, or of a co-reactant with Al or Zn, was found to raise the deposit steeply, to several layers. All four functionals put every checked deposition from a halide, a carbonyl or RuO4 too far uphill, by about half of its enthalpy's mean size, so a lack of growth, or etching, may be false even where they agree. This model missed our pass mark against published processes (70% of each outcome right, and temperatures within 50 K, better than guessing their median and 75% in order). So did an earlier version, whose cases guided its changes. It ran at its own doses, on flat faces, and is fitted to no case, but wasn't built blind to any. Growth counted, self-limited or not, at any temperature that the paper tried, unless one foreign solid stayed favoured. The figures are rev-vdW-DF2's. Its new cases are too few for a pass. Of 6 processes that grew the metal, it grew it in 3, but all of those are just old cases with one more dose. In 6 that grew an oxide or a nitride, it grew no metal, but nothing else either. For 7 precursors, its temperatures of decomposition were a mean 219 K from the published ones (42% of the absolute temperature; +162 K with its sign), or 120 K (23%; +40 K) if their carbon can become graphite, against 85 K for guessing their median. Many of the published ones are only upper bounds, and one is disputed. On the old cases, which are no test of the changes, it grew the metal in 19 of the 24 that did (RPBE in 4, and rev-vdW-DF2 in 2 if every adsorbate crowds every other), and wrongly in 3 of the 11 that didn't. It was off by 78 K (16%; +58 K) in 18 lowest reported temperatures of growth, against 47 K for guessing, and by 267 K (50%; +255 K) in 8 of decomposition, or 126 K (24%; +37 K) with graphite, against 86 K. Temperatures outside 50 to 650 °C count as those ends, and without graphite 9 of the 15 precursors didn't decompose below 650 °C. Most of the processes that grew the metal burn the ligands of Ru, Rh or Ir, and none confirms the model's growth from a chloride, or of a silicide or an aluminide. The model also missed our pass mark on published processes for Co, Cu, Ni, Pt, W and four nitrides, with no silicide or aluminide among them. They were listed beforehand, but the model was then changed after runs on closely related cycles, and a few weren't calculated. In rev-vdW-DF2 it grew the metal in 13 of 15 that did (7 if every adsorbate crowds every other, and 4 in RPBE), though two of those were only a Cu precursor's own decomposition. The count stayed at 13 until more of nitrogen's steps were added, which made it 14, but that came after these results had been seen, so the gain is no test. It grew the metal in just 2 of 12 more that had been set aside as poorer tests. It grew a conducting nitride in 2 of 10 that did, and only from 450 °C. Of 28 that gave an oxide, another nitride or nothing, it wrongly grew the conductor in 11 (4 with that crowding), and nothing in 14. With O₂ or O₃ as the only co-reactant, all 12 processes of Co, Cu, Ni and W really gave oxides, but it gave the metal in 7. It was off by a mean 122 K (23% of the absolute temperature; +89 K with its sign) in 11 lowest reported temperatures of growth, most of all on the nitrides, against 79 K for guessing their median. In 11 temperatures of decomposition, many only bounds and none on Cu or Ni, it was off by 264 K (51%; +264 K), or 135 K (26%; +84 K) with graphite, against 66 K. Those figures count as 650 °C the 2 that didn't grow below that, and the 7 that didn't decompose (1 with graphite)."], "members": [{"member": "Ir(100)", "note": "None up to 923 K in RPBE. Perhaps lower in rev-vdW-DF2, r²SCAN+rVV10 and optB88-vdW. The precursor's carbon has no sink in the model's main runs, so any that stays shuts the face, and limits the growth by assumption. A lack of deposition by the precursor alone, or a window's upper end, is therefore no sign that it's stable. In the other limit, if its carbon can also become graphite with no barrier, which may be too easy, the precursor alone first goes on depositing at 250 °C in rev-vdW-DF2. Only bare C atoms and chains become graphite, so any other fragments can jam the face, and delay that by over 100 K.", "rev-vdW-DF2": 323.0, "r²SCAN+rVV10": 323.0, "optB88-vdW": 323.0}, {"member": "Ir(111)", "note": "None up to 923 K in RPBE. Perhaps lower in rev-vdW-DF2, r²SCAN+rVV10 and optB88-vdW. The precursor's carbon has no sink in the model's main runs, so any that stays shuts the face, and limits the growth by assumption. A lack of deposition by the precursor alone, or a window's upper end, is therefore no sign that it's stable. In the other limit, if its carbon can also become graphite with no barrier, which may be too easy, the precursor alone first goes on depositing at 400 °C in rev-vdW-DF2. Only bare C atoms and chains become graphite, so any other fragments can jam the face, and delay that by over 100 K.", "rev-vdW-DF2": 323.0, "r²SCAN+rVV10": 323.0, "optB88-vdW": 323.0}, {"member": "Ir(211)", "note": "Perhaps lower in rev-vdW-DF2, r²SCAN+rVV10, optB88-vdW and RPBE. In the model all sites are alike, and each fragment and top has the best place that was found, so on this face every site can act as the step's edge, and the terraces have no paths of their own. As the precursor lands, a ligand already lets go of much of its hold on the metal, so its binding includes that, and its first barriers aren't those of the whole molecule. Whether a search finds such a form is partly chance, and can make similar precursors' binding differ by over 2 eV. The precursor's carbon has no sink in the model's main runs, so any that stays shuts the face, and limits the growth by assumption. A lack of deposition by the precursor alone, or a window's upper end, is therefore no sign that it's stable. In the other limit, if its carbon can also become graphite with no barrier, which may be too easy, the precursor alone first goes on depositing at 400 °C in rev-vdW-DF2. Only bare C atoms and chains become graphite, so any other fragments can jam the face, and delay that by over 100 K.", "rev-vdW-DF2": 323.0, "r²SCAN+rVV10": 323.0, "optB88-vdW": 323.0, "RPBE": 323.0}], "agreement": {"margin": 25.0, "all methods but RPBE": {"on_each_member's_sign": {"agree": 3, "disagree": 0}, "on_each_pair's_order": {"agree": 0, "disagree": 0, "too_close_to_tell": 3}}, "all methods": {"on_each_member's_sign": {"agree": 3, "disagree": 0}, "on_each_pair's_order": {"agree": 0, "disagree": 0, "too_close_to_tell": 3}}, "r²SCAN+rVV10 against rev-vdW-DF2": {"on_each_member's_sign": {"agree": 3, "disagree": 0}, "on_each_pair's_order": {"agree": 0, "disagree": 0, "too_close_to_tell": 3}, "mean_difference": 0.0, "mean_absolute_difference_as_percent_of_the_mean_size": 0.0, "mean_absolute_difference_in_changes_between_members_as_percent_of_their_mean_size": null}, "optB88-vdW against rev-vdW-DF2": {"on_each_member's_sign": {"agree": 3, "disagree": 0}, "on_each_pair's_order": {"agree": 0, "disagree": 0, "too_close_to_tell": 3}, "mean_difference": 0.0, "mean_absolute_difference_as_percent_of_the_mean_size": 0.0, "mean_absolute_difference_in_changes_between_members_as_percent_of_their_mean_size": null}}}, {"quantity": "the lowest temperature at which the precursor by itself goes on depositing if its carbon can also become graphite with no barrier, in K", "methods_and_checks": ["Our own mean-field simulations of thermal ALD on one face of the film, every 25 °C from 50 to 650 °C, with rate constants from plane-wave DFT: rev-vdW-DF2's structures and vibrations, and each functional's single points. Doses are 10 Pa of the precursor for 2 s and 100 Pa of each co-reactant for 10 s. optB88-vdW is close kin to rev-vdW-DF2, and RPBE has no dispersion, which can give a molecule a false barrier to landing. The model has only the film's own surface and buries free carbon only where a quantity says so, so it can miss the decomposition that ends a real window. It assumes that by-products never return, so that an uphill cycle can run, that a dose of Si or B limits itself, and that just one layer of a compound film can react in a cycle, and mixes freely. It also assumes that H and a co-reactant's own species don't crowd the precursor's, though in DFT's layers they do. Many windows rest on that, so a note gives rev-vdW-DF2's value with shared crowding where it differs. Each cycle has its own list of steps, whose choice can change a carbon-bearing precursor's growth hundreds of times, and decide whether there is any. A full layer can jam, since a step's products need their whole size in it, which can give a false lack of growth. Growth can be very sensitive to those sizes: making one residue 7% smaller cut one cycle's a hundredfold, and giving fragments that differ only in H their own sizes, in place of one, moved some onsets by over 200 K, in several functionals alike. Growth counts as the film's where it's near its composition, the precursor doesn't go on depositing with its residues, and no one foreign solid stays favoured, with over one atom a nm² of its foreign elements on the face, through all the doses (in unlimited growth, the precursor's) of the last cycle, or of most of the last ones where they swing. One usually is after some dose, so a real film may be impure. Growth doesn't count as self-limited where a longer dose of the precursor, or of a co-reactant with Al or Zn, was found to raise the deposit steeply, to several layers. All four functionals put every checked deposition from a halide, a carbonyl or RuO4 too far uphill, by about half of its enthalpy's mean size, so a lack of growth, or etching, may be false even where they agree. This model missed our pass mark against published processes (70% of each outcome right, and temperatures within 50 K, better than guessing their median and 75% in order). So did an earlier version, whose cases guided its changes. It ran at its own doses, on flat faces, and is fitted to no case, but wasn't built blind to any. Growth counted, self-limited or not, at any temperature that the paper tried, unless one foreign solid stayed favoured. The figures are rev-vdW-DF2's. Its new cases are too few for a pass. Of 6 processes that grew the metal, it grew it in 3, but all of those are just old cases with one more dose. In 6 that grew an oxide or a nitride, it grew no metal, but nothing else either. For 7 precursors, its temperatures of decomposition were a mean 219 K from the published ones (42% of the absolute temperature; +162 K with its sign), or 120 K (23%; +40 K) if their carbon can become graphite, against 85 K for guessing their median. Many of the published ones are only upper bounds, and one is disputed. On the old cases, which are no test of the changes, it grew the metal in 19 of the 24 that did (RPBE in 4, and rev-vdW-DF2 in 2 if every adsorbate crowds every other), and wrongly in 3 of the 11 that didn't. It was off by 78 K (16%; +58 K) in 18 lowest reported temperatures of growth, against 47 K for guessing, and by 267 K (50%; +255 K) in 8 of decomposition, or 126 K (24%; +37 K) with graphite, against 86 K. Temperatures outside 50 to 650 °C count as those ends, and without graphite 9 of the 15 precursors didn't decompose below 650 °C. Most of the processes that grew the metal burn the ligands of Ru, Rh or Ir, and none confirms the model's growth from a chloride, or of a silicide or an aluminide. The model also missed our pass mark on published processes for Co, Cu, Ni, Pt, W and four nitrides, with no silicide or aluminide among them. They were listed beforehand, but the model was then changed after runs on closely related cycles, and a few weren't calculated. In rev-vdW-DF2 it grew the metal in 13 of 15 that did (7 if every adsorbate crowds every other, and 4 in RPBE), though two of those were only a Cu precursor's own decomposition. The count stayed at 13 until more of nitrogen's steps were added, which made it 14, but that came after these results had been seen, so the gain is no test. It grew the metal in just 2 of 12 more that had been set aside as poorer tests. It grew a conducting nitride in 2 of 10 that did, and only from 450 °C. Of 28 that gave an oxide, another nitride or nothing, it wrongly grew the conductor in 11 (4 with that crowding), and nothing in 14. With O₂ or O₃ as the only co-reactant, all 12 processes of Co, Cu, Ni and W really gave oxides, but it gave the metal in 7. It was off by a mean 122 K (23% of the absolute temperature; +89 K with its sign) in 11 lowest reported temperatures of growth, most of all on the nitrides, against 79 K for guessing their median. In 11 temperatures of decomposition, many only bounds and none on Cu or Ni, it was off by 264 K (51%; +264 K), or 135 K (26%; +84 K) with graphite, against 66 K. Those figures count as 650 °C the 2 that didn't grow below that, and the 7 that didn't decompose (1 with graphite)."], "members": [{"member": "Ir(100)", "note": "No temperature can be given in RPBE. With shared crowding, 573 K. The precursor's carbon has no sink in the model's main runs, so any that stays shuts the face, and limits the growth by assumption. A lack of deposition by the precursor alone, or a window's upper end, is therefore no sign that it's stable. In the other limit, if its carbon can also become graphite with no barrier, which may be too easy, the precursor alone first goes on depositing at 250 °C in rev-vdW-DF2. Only bare C atoms and chains become graphite, so any other fragments can jam the face, and delay that by over 100 K.", "rev-vdW-DF2": 523.0, "r²SCAN+rVV10": 573.0, "optB88-vdW": 523.0}, {"member": "Ir(111)", "note": "No temperature can be given in RPBE. The precursor's carbon has no sink in the model's main runs, so any that stays shuts the face, and limits the growth by assumption. A lack of deposition by the precursor alone, or a window's upper end, is therefore no sign that it's stable. In the other limit, if its carbon can also become graphite with no barrier, which may be too easy, the precursor alone first goes on depositing at 400 °C in rev-vdW-DF2. Only bare C atoms and chains become graphite, so any other fragments can jam the face, and delay that by over 100 K.", "rev-vdW-DF2": 673.0, "r²SCAN+rVV10": 698.0, "optB88-vdW": 673.0}, {"member": "Ir(211)", "note": "Perhaps lower in r²SCAN+rVV10. In the model all sites are alike, and each fragment and top has the best place that was found, so on this face every site can act as the step's edge, and the terraces have no paths of their own. As the precursor lands, a ligand already lets go of much of its hold on the metal, so its binding includes that, and its first barriers aren't those of the whole molecule. Whether a search finds such a form is partly chance, and can make similar precursors' binding differ by over 2 eV. The precursor's carbon has no sink in the model's main runs, so any that stays shuts the face, and limits the growth by assumption. A lack of deposition by the precursor alone, or a window's upper end, is therefore no sign that it's stable. In the other limit, if its carbon can also become graphite with no barrier, which may be too easy, the precursor alone first goes on depositing at 400 °C in rev-vdW-DF2. Only bare C atoms and chains become graphite, so any other fragments can jam the face, and delay that by over 100 K.", "rev-vdW-DF2": 673.0, "r²SCAN+rVV10": 323.0, "optB88-vdW": 673.0, "RPBE": 623.0}], "agreement": {"margin": 25.0, "all methods but RPBE": {"on_each_member's_sign": {"agree": 3, "disagree": 0}, "on_each_pair's_order": {"agree": 1, "disagree": 1, "too_close_to_tell": 1}}, "all methods": {"on_each_member's_sign": {"agree": 3, "disagree": 0}, "on_each_pair's_order": {"agree": 1, "disagree": 1, "too_close_to_tell": 1}}, "r²SCAN+rVV10 against rev-vdW-DF2": {"on_each_member's_sign": {"agree": 3, "disagree": 0}, "on_each_pair's_order": {"agree": 1, "disagree": 1, "too_close_to_tell": 1}, "mean_difference": -91.7, "mean_absolute_difference_as_percent_of_the_mean_size": 22.7, "mean_absolute_difference_in_changes_between_members_as_percent_of_their_mean_size": 266.7}, "optB88-vdW against rev-vdW-DF2": {"on_each_member's_sign": {"agree": 3, "disagree": 0}, "on_each_pair's_order": {"agree": 2, "disagree": 0, "too_close_to_tell": 1}, "mean_difference": 0.0, "mean_absolute_difference_as_percent_of_the_mean_size": 0.0, "mean_absolute_difference_in_changes_between_members_as_percent_of_their_mean_size": 0.0}}}, {"quantity": "the width of the film's window of self-limited growth up to 400 °C, in K (25 for each temperature in it)", "methods_and_checks": ["Our own mean-field simulations of thermal ALD on one face of the film, every 25 °C from 50 to 650 °C, with rate constants from plane-wave DFT: rev-vdW-DF2's structures and vibrations, and each functional's single points. Doses are 10 Pa of the precursor for 2 s and 100 Pa of each co-reactant for 10 s. optB88-vdW is close kin to rev-vdW-DF2, and RPBE has no dispersion, which can give a molecule a false barrier to landing. The model has only the film's own surface and buries free carbon only where a quantity says so, so it can miss the decomposition that ends a real window. It assumes that by-products never return, so that an uphill cycle can run, that a dose of Si or B limits itself, and that just one layer of a compound film can react in a cycle, and mixes freely. It also assumes that H and a co-reactant's own species don't crowd the precursor's, though in DFT's layers they do. Many windows rest on that, so a note gives rev-vdW-DF2's value with shared crowding where it differs. Each cycle has its own list of steps, whose choice can change a carbon-bearing precursor's growth hundreds of times, and decide whether there is any. A full layer can jam, since a step's products need their whole size in it, which can give a false lack of growth. Growth can be very sensitive to those sizes: making one residue 7% smaller cut one cycle's a hundredfold, and giving fragments that differ only in H their own sizes, in place of one, moved some onsets by over 200 K, in several functionals alike. Growth counts as the film's where it's near its composition, the precursor doesn't go on depositing with its residues, and no one foreign solid stays favoured, with over one atom a nm² of its foreign elements on the face, through all the doses (in unlimited growth, the precursor's) of the last cycle, or of most of the last ones where they swing. One usually is after some dose, so a real film may be impure. Growth doesn't count as self-limited where a longer dose of the precursor, or of a co-reactant with Al or Zn, was found to raise the deposit steeply, to several layers. All four functionals put every checked deposition from a halide, a carbonyl or RuO4 too far uphill, by about half of its enthalpy's mean size, so a lack of growth, or etching, may be false even where they agree. This model missed our pass mark against published processes (70% of each outcome right, and temperatures within 50 K, better than guessing their median and 75% in order). So did an earlier version, whose cases guided its changes. It ran at its own doses, on flat faces, and is fitted to no case, but wasn't built blind to any. Growth counted, self-limited or not, at any temperature that the paper tried, unless one foreign solid stayed favoured. The figures are rev-vdW-DF2's. Its new cases are too few for a pass. Of 6 processes that grew the metal, it grew it in 3, but all of those are just old cases with one more dose. In 6 that grew an oxide or a nitride, it grew no metal, but nothing else either. For 7 precursors, its temperatures of decomposition were a mean 219 K from the published ones (42% of the absolute temperature; +162 K with its sign), or 120 K (23%; +40 K) if their carbon can become graphite, against 85 K for guessing their median. Many of the published ones are only upper bounds, and one is disputed. On the old cases, which are no test of the changes, it grew the metal in 19 of the 24 that did (RPBE in 4, and rev-vdW-DF2 in 2 if every adsorbate crowds every other), and wrongly in 3 of the 11 that didn't. It was off by 78 K (16%; +58 K) in 18 lowest reported temperatures of growth, against 47 K for guessing, and by 267 K (50%; +255 K) in 8 of decomposition, or 126 K (24%; +37 K) with graphite, against 86 K. Temperatures outside 50 to 650 °C count as those ends, and without graphite 9 of the 15 precursors didn't decompose below 650 °C. Most of the processes that grew the metal burn the ligands of Ru, Rh or Ir, and none confirms the model's growth from a chloride, or of a silicide or an aluminide. The model also missed our pass mark on published processes for Co, Cu, Ni, Pt, W and four nitrides, with no silicide or aluminide among them. They were listed beforehand, but the model was then changed after runs on closely related cycles, and a few weren't calculated. In rev-vdW-DF2 it grew the metal in 13 of 15 that did (7 if every adsorbate crowds every other, and 4 in RPBE), though two of those were only a Cu precursor's own decomposition. The count stayed at 13 until more of nitrogen's steps were added, which made it 14, but that came after these results had been seen, so the gain is no test. It grew the metal in just 2 of 12 more that had been set aside as poorer tests. It grew a conducting nitride in 2 of 10 that did, and only from 450 °C. Of 28 that gave an oxide, another nitride or nothing, it wrongly grew the conductor in 11 (4 with that crowding), and nothing in 14. With O₂ or O₃ as the only co-reactant, all 12 processes of Co, Cu, Ni and W really gave oxides, but it gave the metal in 7. It was off by a mean 122 K (23% of the absolute temperature; +89 K with its sign) in 11 lowest reported temperatures of growth, most of all on the nitrides, against 79 K for guessing their median. In 11 temperatures of decomposition, many only bounds and none on Cu or Ni, it was off by 264 K (51%; +264 K), or 135 K (26%; +84 K) with graphite, against 66 K. Those figures count as 650 °C the 2 that didn't grow below that, and the 7 that didn't decompose (1 with graphite)."], "members": [{"member": "Ir(100)", "note": "With shared crowding, 275 K. The precursor's own deposition leaves 175 K of rev-vdW-DF2's window if its carbon can also become graphite with no barrier. At 225 °C rev-vdW-DF2 favours solid C after Ir(C2H4)2Cp, by 0.74 eV an atom; and IrO2 after O3, by 0.49 eV an atom. The model keeps such atoms on top, for another dose to remove, so a real film may be less pure, or that solid. The precursor's carbon has no sink in the model's main runs, so any that stays shuts the face, and limits the growth by assumption. A lack of deposition by the precursor alone, or a window's upper end, is therefore no sign that it's stable. In the other limit, if its carbon can also become graphite with no barrier, which may be too easy, the precursor alone first goes on depositing at 250 °C in rev-vdW-DF2. Only bare C atoms and chains become graphite, so any other fragments can jam the face, and delay that by over 100 K. IrO2 or IrO3 leaves as fast as its vapour pressure in the model allows at 325 to 650 °C in rev-vdW-DF2; 500 to 650 °C in r²SCAN+rVV10; 350 to 650 °C in optB88-vdW. That rate is an upper bound, and the pressure can be several powers of ten off, so any etching, onset or end of growth there is unsure. Up to 400 °C the film is etched as IrO3 in only some functionals (400 °C in rev-vdW-DF2; 400 °C in optB88-vdW; 50 to 400 °C in RPBE), so that may be their error. At 50 °C that gas's vapour pressure is about 1e-21 Pa in rev-vdW-DF2, 1e-30 Pa in r²SCAN+rVV10, 1e-22 Pa in optB88-vdW and 1e2 Pa in RPBE.", "rev-vdW-DF2": 300.0, "r²SCAN+rVV10": 350.0, "optB88-vdW": 350.0, "RPBE": 0.0}, {"member": "Ir(111)", "note": "With shared crowding, 125 K. At 300 °C rev-vdW-DF2 favours solid C after Ir(C2H4)2Cp, by 0.79 eV an atom; and IrO2 after O3, by 0.99 eV an atom. The model keeps such atoms on top, for another dose to remove, so a real film may be less pure, or that solid. The precursor's carbon has no sink in the model's main runs, so any that stays shuts the face, and limits the growth by assumption. A lack of deposition by the precursor alone, or a window's upper end, is therefore no sign that it's stable. In the other limit, if its carbon can also become graphite with no barrier, which may be too easy, the precursor alone first goes on depositing at 400 °C in rev-vdW-DF2. Only bare C atoms and chains become graphite, so any other fragments can jam the face, and delay that by over 100 K. IrO2 or IrO3 leaves as fast as its vapour pressure in the model allows at 325 to 350 and 425 to 650 °C in rev-vdW-DF2; 500 to 650 °C in r²SCAN+rVV10; 325 to 650 °C in optB88-vdW. That rate is an upper bound, and the pressure can be several powers of ten off, so any etching, onset or end of growth there is unsure. Up to 400 °C the film is etched as IrO3 in only some functionals (50 to 400 °C in RPBE), so that may be their error. At 50 °C that gas's vapour pressure is about 1e-21 Pa in rev-vdW-DF2, 1e-30 Pa in r²SCAN+rVV10, 1e-22 Pa in optB88-vdW and 1e2 Pa in RPBE.", "rev-vdW-DF2": 200.0, "r²SCAN+rVV10": 275.0, "optB88-vdW": 225.0, "RPBE": 0.0}, {"member": "Ir(211)", "note": "With shared crowding, 175 K. At 275 °C rev-vdW-DF2 favours solid C after Ir(C2H4)2Cp, by 1.11 eV an atom; and IrO2 after O3, by 1.11 eV an atom. The model keeps such atoms on top, for another dose to remove, so a real film may be less pure, or that solid. In the model all sites are alike, and each fragment and top has the best place that was found, so on this face every site can act as the step's edge, and the terraces have no paths of their own. As the precursor lands, a ligand already lets go of much of its hold on the metal, so its binding includes that, and its first barriers aren't those of the whole molecule. Whether a search finds such a form is partly chance, and can make similar precursors' binding differ by over 2 eV. The precursor's carbon has no sink in the model's main runs, so any that stays shuts the face, and limits the growth by assumption. A lack of deposition by the precursor alone, or a window's upper end, is therefore no sign that it's stable. In the other limit, if its carbon can also become graphite with no barrier, which may be too easy, the precursor alone first goes on depositing at 400 °C in rev-vdW-DF2. Only bare C atoms and chains become graphite, so any other fragments can jam the face, and delay that by over 100 K. IrO2 or IrO3 leaves as fast as its vapour pressure in the model allows at 325 and 400 to 650 °C in rev-vdW-DF2; 500 to 650 °C in r²SCAN+rVV10; 325 to 650 °C in optB88-vdW; 75 °C in RPBE. That rate is an upper bound, and the pressure can be several powers of ten off, so any etching, onset or end of growth there is unsure. Up to 400 °C the film is etched as IrO3 in only some functionals (400 °C in rev-vdW-DF2; 50 to 400 °C in RPBE), so that may be their error. At 50 °C that gas's vapour pressure is about 1e-21 Pa in rev-vdW-DF2, 1e-30 Pa in r²SCAN+rVV10, 1e-22 Pa in optB88-vdW and 1e2 Pa in RPBE.", "rev-vdW-DF2": 225.0, "r²SCAN+rVV10": 175.0, "optB88-vdW": 350.0, "RPBE": 0.0}], "agreement": {"margin": 25.0, "all methods but RPBE": {"on_each_member's_sign": {"agree": 3, "disagree": 0}, "on_each_pair's_order": {"agree": 1, "disagree": 1, "too_close_to_tell": 1}}, "all methods": {"on_each_member's_sign": {"agree": 0, "disagree": 0, "too_close_to_tell": 3}, "on_each_pair's_order": {"agree": 0, "disagree": 1, "too_close_to_tell": 2}}, "r²SCAN+rVV10 against rev-vdW-DF2": {"on_each_member's_sign": {"agree": 3, "disagree": 0}, "on_each_pair's_order": {"agree": 2, "disagree": 0, "too_close_to_tell": 1}, "mean_difference": 25.0, "mean_absolute_difference_as_percent_of_the_mean_size": 24.1, "mean_absolute_difference_in_changes_between_members_as_percent_of_their_mean_size": 125.0}, "optB88-vdW against rev-vdW-DF2": {"on_each_member's_sign": {"agree": 3, "disagree": 0}, "on_each_pair's_order": {"agree": 1, "disagree": 0, "too_close_to_tell": 2}, "mean_difference": 66.7, "mean_absolute_difference_as_percent_of_the_mean_size": 27.6, "mean_absolute_difference_in_changes_between_members_as_percent_of_their_mean_size": 100.0}, "RPBE against rev-vdW-DF2": {"on_each_member's_sign": {"agree": 0, "disagree": 0, "too_close_to_tell": 3}, "on_each_pair's_order": {"agree": 0, "disagree": 0, "too_close_to_tell": 3}, "mean_difference": -242.0, "mean_absolute_difference_as_percent_of_the_mean_size": 100.0, "mean_absolute_difference_in_changes_between_members_as_percent_of_their_mean_size": 100.0}}}]}